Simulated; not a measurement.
{"material": "P3₂21 SiO₂(10-10) on Pnma LaFeO₃(110)", "family": "junctions of semiconductors and insulators", "design": {"substrate": "LaFeO3", "film": "SiO2", "fit": 1}, "method": "One abrupt interface between two stoichiometric slabs in vacuum, at 0 K, with the film strained to the substrate. Indices are on the axes of each space group's standard setting. Each crystal was relaxed beforehand in r²SCAN+rVV10 in VASP. The learned potential PET-MAD ranked its faces and endings, and with D3 chose the arrangement, and but for magnetic metals and some other magnets set the film's thinning and inner displacements and each slab's far face, which DFT holds as they are. r²SCAN+rVV10 in our DFT code (PAW, 480 eV, dipole correction) relaxed up to 6 Å on each side of the interface, and the same atoms of each slab alone, for up to three pairs of endings. The values are those of the pair with the highest work of separation less the cost of its two cuts, which is the potential's less what the bare slabs gain in DFT. That pair's bare film is then compared, by its shape, with a table, made once beforehand, of the substrates that this library's calculations relaxed for the same cut of its face. Here the most like of them lies clearly above the lowest in a cell that tiles this one, of those with no more paired anions. So the film is also started from that lowest slab, strained to fit, and relaxed and run in the same way as the search's. It ends 0.65 J/m² lower, so the work of separation, the film's bare levels and the dipole are that film's. The field that carries the film's band edges to the interface in the joined cell is still fitted with the search's own film. Band edges are those of the unstrained bulk crystals in HSE06, plus any spin–orbit shift, lined up by the atoms' potentials in each slab's middle, and followed to the interface along any field there.", "check_against_measurements": {"summary": "The valence offsets were compared with published measurements on 103 pairs, whatever face was measured, and the conduction offsets on 40, many of them derived from measured gaps. They were 0.91 and 0.93 eV off (root mean square). Half of the valence offsets were within 0.38 eV, but 19 missed by over 1 eV, and the worst by 3.9 eV. Sorted afterwards, those with a face that is said to be made neutral by a partly filled plane, or with a warning of a field, did no better than predicting no change, and those with a gap of over 6 eV were about 1.2 eV off. The work and the dipole are unchecked. About a fifth of the library was added after this comparison: most of its magnets, ordered alloys and semimetals, every crystal of over 24 atoms, and those with Pr, Nd or a noble gas.", "properties": {"valence offset": {"bar": "missed, with a mean error in a change of 0.92 eV, against a bar of 0.35 and 1.76 for predicting no change", "least_change_taken_as_resolved": "0.95 eV"}, "conduction offset": {"bar": "missed, with a mean error in a change of 0.70 eV, against a bar of 0.35 and 1.42 for predicting no change", "least_change_taken_as_resolved": "0.95 eV"}}}, "warnings": ["HSE06 can miss a magnet's gap by over 1 eV. It makes those of iron(III)'s and chromium(III)'s oxides too wide, and those of manganese(II)'s compounds too narrow.", "Nothing tests how far the two crystals would react in time, or whether this interface could be grown. Other faces, endings or oxygen contents can give very different values."], "caution": "Some of these results are doubtful; see the notes after them.", "substrate": {"formula": "LaFeO3", "space_group": "Pnma", "lattice_lengths_A": [5.544, 7.82, 5.533], "face": "(110)", "cells_in_the_ending": 1, "outer_planes_before_relaxing": "LaO₂, O at 0.4 Å, Fe₂ at 1.2 Å, LaO₃ at 2.2 Å (the cut goes through a plane of La₂O₅, and leaves it partly filled, with LaO₂)", "on_the_relaxed_bare_face": "each element's outermost atom lies at a depth of 0.0 Å for O, 0.3 Å for La and 1.4 Å for Fe", "space_group_note": "The group is that without the spins. The cell was relaxed in a magnetic order of lower symmetry.", "hse06_gap_eV": 3.66, "r2scan_rvv10_gap_without_spin_orbit_coupling_eV": 1.7, "spin_orbit_coupling_included": false, "bare_ionisation_energy_eV": 5.9, "bare_electron_affinity_eV": 2.24}, "film": {"formula": "SiO2", "space_group": "P3_221", "lattice_lengths_A": [4.874, 4.874, 5.383], "face": "(10-10)", "cells_in_the_ending": 1, "outer_planes_before_relaxing": "O, SiO at 0.7 Å, SiO at 1.2 Å, O at 1.9 Å", "on_the_relaxed_bare_face": "each element's outermost atom lies at a depth of 0.0 Å for O and 0.7 Å for Si", "note": "The lattice lengths are the unstrained crystal's, and the bare levels the strained film's.", "hse06_gap_eV": 7.86, "r2scan_rvv10_gap_without_spin_orbit_coupling_eV": 6.59, "spin_orbit_coupling_included": false, "bare_ionisation_energy_eV": 9.0, "bare_electron_affinity_eV": 1.14}, "fit": "2 cells of SiO₂(10-10) on 1 of LaFeO₃(110), with [0001] along [001], in 53.0 Å² and 170 atoms; the film is strained by +2.8% and −1.7% in the plane and −0.4% along its normal", "values": {"valence_offset_eV": -1.93, "conduction_offset_eV": 2.27, "work_of_separation_J_per_m2": 2.63, "shortest_distance_across_A": 1.64, "interface_dipole_eV": 1.17, "alignment": "straddling (type I), with the lower conduction edge in LaFeO₃ and the higher valence edge in LaFeO₃"}, "standard_errors": {}, "definitions": {"valence_offset_eV": "The film's valence edge less the substrate's.", "conduction_offset_eV": "The film's conduction edge less the substrate's.", "work_of_separation_J_per_m2": "The energy to part the interface into two relaxed slabs, with the film still strained.", "shortest_distance_across_A": "The shortest distance between an atom of the substrate and one of the film.", "interface_dipole_eV": "How far joining raises the film's levels against the substrate's, from where a common vacuum level puts them."}, "search": ["the learned potential PET-MAD, with D3's dispersion, relaxed 120 placings of 6 pairs of endings, and has a work of separation of 3.23 J/m² for this one, against its own bare slabs", "LaFeO₃ ends, before relaxing and in one cell of its face, in LaO₂, O at 0.4 Å, Fe₂ at 1.2 Å, LaO₃ at 2.2 Å (the cut goes through a plane of La₂O₅, and leaves it partly filled, with LaO₂)", "SiO₂ ends, before relaxing and in one cell of its face, in O, SiO at 0.7 Å, SiO at 1.2 Å, O at 1.9 Å", "SiO₂ is chiral, and the search may have laid it in either hand", "the potential has no spin, and was given Ga in place of Fe"], "other_endings": ["with LaFeO₃ ending in another arrangement of the same planes, the search's own cells rank 0.18 J/m² behind in the same DFT, and that pair was taken no further", "with LaFeO₃ ending in LaO₂, O at 0.5 Å, Fe₂ at 1.3 Å, LaO₃ at 2.3 Å (the cut goes through a plane of La₂O₅, and leaves it partly filled, with LaO₂), the search's own cells rank 0.43 J/m² behind in the same DFT, and that pair was taken no further"], "bonding": "shortest distance across 1.64 Å (Si–O, the film's atom first); contacts within 1.17 times their covalent radii and 0.7 Å of both atoms' shortest: Si–O 5.7 per nm² at 1.64–1.74 Å, O–Fe 3.8 per nm² at 1.88–2.05 Å, O–La 7.5 per nm² at 2.39–2.83 Å, Si–La 1.9 per nm² at 3.07 Å", "magnetism": ["bulk LaFeO₃ is antiferromagnetic, with 4.0 µB on Fe, which came lowest from 4 collinear starts in VASP's r²SCAN before it was relaxed, by 93 meV for each magnetic atom; longer and non-collinear orders weren't tried, and the real crystal's may differ", "in our DFT code's spheres, which differ from VASP's, its magnetic atoms nearest the interface have 3.5 to 3.7 µB on Fe, against 3.4 to 3.5 µB on Fe at the bare face; inside the slab they have 3.7 to 3.8 µB on Fe", "LaFeO₃'s cells are counted as magnetic ones, and its slab's moments needn't cancel", "LaFeO₃'s edges leave out spin–orbit coupling", "with spins started as in the bulk, the joined cell has 0.0 µB, and its parts 0.0"], "moments_of_the_structures_atoms_bohr_magnetons": [-0.2, -0.18, -0.02, -0.19, -3.41, -3.49, -0.03, -0.01, -0.08, 0.12, -0.04, -0.06, -0.0, -0.08, 3.69, 3.67, 0.01, -0.0, -0.0, -0.03, -0.03, -0.02, 0.0, -0.06, -3.77, -3.74, -0.0, -0.0, 0.01, 0.01, 0.0, 0.01, -0.0, -0.0, 3.78, 3.78, 0.0, 0.0, -0.0, -0.01, 0.0, 0.0, -0.0, -0.01, -3.79, -3.78, -0.01, 0.0, 0.0, 0.01, -0.0, -0.01, 0.0, -0.0, 3.77, 3.77, 0.03, -0.0, -0.02, -0.02, -0.01, 0.02, -0.0, 0.0, -3.69, -3.72, 0.07, 0.0, 0.1, 0.07, 0.04, 0.03, 0.0, 0.05, 3.54, 3.72, 0.1, 0.0, 0.09, 0.03, -0.0, 0.0, 0.0, 0.0, 0.0, -0.0, -0.0, 0.0, 0.0, 0.0, 0.0, 0.0, -0.0, 0.0, -0.0, 0.0, -0.0, 0.0, 0.0, -0.0, 0.0, 0.0, 0.0, -0.0, 0.0, 0.0, 0.0, 0.0, -0.0, 0.0, 0.0, 0.0, 0.0, -0.0, 0.0, 0.0, 0.0, 0.0, 0.0, 0.0, 0.0, 0.0, 0.0, 0.0, 0.07, -0.0, -0.0, 0.0, 0.0, 0.0, -0.0, -0.0, 0.0, -0.0, 0.0, -0.0, 0.0, 0.0, 0.0, 0.0, 0.0, -0.0, 0.0, 0.0, -0.0, -0.0, 0.0, 0.0, -0.0, -0.0, 0.0, 0.0, 0.0, 0.0, 0.0, 0.0, 0.0, 0.0, 0.0, 0.0, 0.0, 0.0, 0.0, 0.0, 0.0, 0.01, 0.0, 0.0, 0.01, 0.18], "structure": {"cell_A": [[5.533, 0.0, 0.0], [0.0, 9.585, 0.0], [0.0, 0.0, 53.76]], "symbols": "O O La O Fe Fe O La O O O O La O Fe Fe O La O O O O La O Fe Fe O La O O O O La O Fe Fe O La O O O O La O Fe Fe O La O O O O La O Fe Fe O La O O O O La O Fe Fe O La O O O O La O Fe Fe O La O O O Si O O O Si Si O O O Si O O O Si Si O O O Si O O O Si Si O O O Si O O O Si Si O O O Si O O O Si Si O O O Si O O O Si Si O O O Si O O O Si Si O O O Si O O O Si Si O O O Si O O O Si Si O O O Si O O O Si Si O O", "substrate_atoms": 80, "positions_from_the_learned_potential_A": [[5.28, 5.77, 7.13], [2.24, 7.23, 7.81], [3.23, 5.11, 7.41], [3.81, 2.84, 7.78], [2.81, 1.77, 8.84], [0.54, 6.75, 8.41], [1.47, 0.58, 9.22], [2.94, 8.13, 9.78], [2.2, 3.08, 10.02], [4.01, 5.28, 9.6], [1.21, 5.62, 9.78], [5.32, 7.97, 9.64], [5.39, 3.29, 9.83], [4.11, 0.93, 9.94], [0.16, 0.1, 10.64], [2.65, 4.79, 10.81], [1.52, 8.72, 11.64], [0.01, 6.51, 11.79], [0.38, 1.68, 11.83], [4.02, 3.74, 11.91], [1.23, 4.41, 12.11], [3.09, 6.44, 11.9], [2.83, 1.57, 12.09], [4.29, 8.92, 12.16], [2.77, 8.02, 13.04], [0.0, 3.22, 13.04], [1.21, 7.07, 13.85], [2.73, 4.91, 14.04], [2.35, 0.07, 14.11], [4.33, 2.06, 14.14], [1.56, 2.78, 14.21], [5.12, 4.77, 14.24], [5.5, 9.51, 14.31], [3.97, 7.36, 14.5], [0.0, 6.41, 15.31], [2.77, 1.62, 15.31], [1.56, 5.46, 16.11], [0.04, 3.31, 16.3], [0.41, 8.05, 16.37], [3.97, 0.46, 16.4], [1.21, 1.18, 16.47], [3.18, 3.17, 16.5], [2.8, 7.91, 16.57], [4.33, 5.76, 16.76], [2.77, 4.81, 17.57], [0.0, 0.02, 17.57], [1.21, 3.86, 18.37], [2.73, 1.71, 18.56], [2.35, 6.45, 18.63], [4.33, 8.44, 18.67], [1.56, 9.16, 18.73], [5.12, 1.57, 18.76], [5.5, 6.31, 18.83], [3.97, 4.16, 19.03], [0.0, 3.21, 19.86], [2.76, 8.01, 19.81], [1.59, 2.31, 20.61], [0.01, 0.13, 20.78], [0.4, 4.89, 20.84], [3.96, 6.88, 20.95], [1.22, 7.55, 20.97], [3.14, 0.01, 20.9], [2.8, 4.7, 21.06], [4.36, 2.6, 21.32], [2.78, 1.65, 22.07], [0.01, 6.37, 22.02], [1.26, 0.64, 22.79], [2.73, 8.17, 23.01], [2.33, 3.29, 23.1], [4.41, 5.24, 23.25], [1.62, 5.96, 23.24], [5.17, 7.94, 23.19], [5.51, 2.97, 23.64], [4.0, 0.82, 23.32], [5.51, 0.06, 24.08], [2.81, 4.74, 24.24], [1.12, 8.69, 25.28], [0.08, 6.56, 25.15], [4.01, 3.82, 25.47], [3.32, 6.99, 25.25], [4.16, 5.07, 46.63], [4.95, 0.89, 45.5], [0.87, 5.2, 45.0], [4.45, 2.06, 44.49], [2.11, 3.16, 43.86], [1.47, 4.61, 43.62], [3.3, 2.2, 43.35], [2.67, 5.54, 43.05], [0.25, 4.58, 42.56], [3.98, 2.73, 42.0], [5.16, 3.65, 41.39], [0.83, 2.74, 40.82], [4.51, 4.58, 40.24], [2.1, 5.54, 39.67], [1.46, 2.21, 39.43], [3.32, 4.6, 39.15], [2.68, 3.14, 38.92], [0.26, 2.18, 38.35], [3.96, 5.13, 37.77], [5.16, 1.25, 37.19], [0.82, 5.13, 36.61], [4.51, 2.18, 36.04], [2.1, 3.14, 35.46], [1.46, 4.6, 35.23], [3.32, 2.2, 34.95], [2.68, 5.54, 34.72], [0.26, 4.58, 34.14], [3.96, 2.73, 33.57], [5.16, 3.65, 32.99], [0.82, 2.73, 32.41], [4.51, 4.58, 31.84], [2.1, 5.54, 31.26], [1.46, 2.21, 31.03], [3.3, 4.6, 30.78], [2.7, 3.14, 30.55], [0.36, 2.12, 29.87], [3.77, 5.35, 29.44], [5.2, 1.25, 28.68], [0.21, 4.85, 28.0], [4.63, 2.33, 27.66], [2.57, 3.71, 27.68], [1.57, 4.82, 27.18], [3.49, 2.8, 26.67], [1.95, 6.41, 27.3], [1.35, 4.57, 25.56], [4.16, 0.28, 46.63], [4.95, 5.68, 45.5], [0.87, 0.41, 45.0], [4.45, 6.85, 44.49], [2.11, 7.95, 43.86], [1.47, 9.41, 43.62], [3.3, 6.99, 43.35], [2.67, 0.75, 43.05], [0.25, 9.37, 42.56], [3.98, 7.52, 42.0], [5.16, 8.45, 41.39], [0.83, 7.53, 40.82], [4.51, 9.37, 40.24], [2.1, 0.74, 39.67], [1.46, 7.0, 39.43], [3.32, 9.39, 39.15], [2.68, 7.93, 38.92], [0.26, 6.97, 38.35], [3.96, 0.34, 37.77], [5.16, 6.05, 37.19], [0.82, 0.34, 36.61], [4.51, 6.97, 36.04], [2.1, 7.93, 35.46], [1.46, 9.39, 35.23], [3.32, 7.0, 34.95], [2.68, 0.74, 34.72], [0.26, 9.37, 34.14], [3.96, 7.53, 33.57], [5.16, 8.44, 32.99], [0.82, 7.53, 32.41], [4.51, 9.37, 31.84], [2.1, 0.74, 31.26], [1.46, 7.0, 31.03], [3.33, 9.42, 30.73], [2.67, 7.96, 30.5], [0.34, 6.9, 29.84], [4.03, 0.36, 29.37], [5.01, 6.08, 28.77], [0.72, 0.39, 27.83], [4.5, 7.06, 27.56], [2.8, 8.99, 26.96], [1.5, 0.43, 26.36], [3.09, 7.46, 26.8], [2.59, 1.64, 26.06], [0.28, 1.34, 25.4]], "relaxed_positions_A": [[5.28, 5.77, 7.13], [2.24, 7.23, 7.81], [3.23, 5.11, 7.41], [3.81, 2.84, 7.78], [2.81, 1.77, 8.84], [0.54, 6.75, 8.41], [1.47, 0.58, 9.22], [2.94, 8.13, 9.78], [2.2, 3.08, 10.02], [4.01, 5.28, 9.6], [1.21, 5.62, 9.78], [5.32, 7.97, 9.64], [5.39, 3.29, 9.83], [4.11, 0.93, 9.94], [0.16, 0.1, 10.64], [2.65, 4.79, 10.81], [1.52, 8.72, 11.64], [0.01, 6.51, 11.79], [0.38, 1.68, 11.83], [4.02, 3.74, 11.91], [1.23, 4.41, 12.11], [3.09, 6.44, 11.9], [2.83, 1.57, 12.09], [4.29, 8.92, 12.16], [2.77, 8.02, 13.04], [0.0, 3.22, 13.04], [1.21, 7.07, 13.85], [2.73, 4.91, 14.04], [2.35, 0.07, 14.11], [4.33, 2.06, 14.14], [1.56, 2.78, 14.21], [5.12, 4.77, 14.24], [5.5, 9.51, 14.31], [3.97, 7.36, 14.5], [0.0, 6.41, 15.31], [2.77, 1.62, 15.31], [1.56, 5.46, 16.11], [0.04, 3.31, 16.3], [0.41, 8.05, 16.37], [3.97, 0.46, 16.4], [1.21, 1.18, 16.47], [3.18, 3.17, 16.5], [2.8, 7.91, 16.57], [4.33, 5.76, 16.76], [2.77, 4.81, 17.57], [0.0, 0.02, 17.57], [1.21, 3.86, 18.37], [2.73, 1.71, 18.56], [2.35, 6.45, 18.63], [4.33, 8.44, 18.67], [1.56, 9.16, 18.73], [5.12, 1.57, 18.76], [5.5, 6.31, 18.83], [3.97, 4.16, 19.03], [0.01, 3.22, 19.87], [2.76, 8.01, 19.82], [1.61, 2.31, 20.6], [0.02, 0.15, 20.77], [0.42, 4.91, 20.83], [3.95, 6.86, 20.97], [1.2, 7.59, 20.99], [3.16, 0.02, 20.93], [2.81, 4.7, 21.06], [4.39, 2.62, 21.37], [2.8, 1.67, 22.1], [0.02, 6.38, 22.04], [1.21, 0.67, 22.81], [2.72, 8.19, 23.04], [2.33, 3.33, 23.12], [4.43, 5.21, 23.27], [1.63, 6.0, 23.25], [5.13, 7.93, 23.23], [5.53, 2.98, 23.71], [3.95, 0.84, 23.4], [5.48, 0.06, 24.1], [2.82, 4.78, 24.25], [1.16, 8.67, 25.31], [0.09, 6.57, 25.17], [4.02, 3.79, 25.51], [3.32, 6.97, 25.26], [4.16, 5.06, 46.65], [4.94, 0.88, 45.52], [0.86, 5.19, 45.02], [4.45, 2.05, 44.51], [2.1, 3.15, 43.88], [1.47, 4.6, 43.64], [3.29, 2.19, 43.37], [2.66, 5.53, 43.07], [0.24, 4.57, 42.58], [3.97, 2.72, 42.02], [5.15, 3.64, 41.41], [0.83, 2.73, 40.84], [4.51, 4.57, 40.26], [2.1, 5.53, 39.69], [1.46, 2.2, 39.45], [3.31, 4.59, 39.17], [2.67, 3.13, 38.94], [0.26, 2.17, 38.37], [3.95, 5.12, 37.79], [5.15, 1.24, 37.21], [0.82, 5.12, 36.63], [4.51, 2.17, 36.06], [2.1, 3.13, 35.48], [1.46, 4.59, 35.25], [3.31, 2.2, 34.97], [2.67, 5.53, 34.73], [0.26, 4.57, 34.16], [3.95, 2.72, 33.59], [5.15, 3.64, 33.01], [0.82, 2.72, 32.43], [4.51, 4.57, 31.85], [2.1, 5.53, 31.28], [1.46, 2.2, 31.05], [3.29, 4.6, 30.8], [2.7, 3.13, 30.57], [0.35, 2.11, 29.89], [3.76, 5.34, 29.46], [5.2, 1.23, 28.71], [0.22, 4.83, 28.07], [4.63, 2.32, 27.69], [2.56, 3.69, 27.7], [1.56, 4.79, 27.2], [3.49, 2.79, 26.69], [1.94, 6.39, 27.31], [1.3, 4.55, 25.59], [4.16, 0.27, 46.65], [4.94, 5.67, 45.52], [0.86, 0.4, 45.02], [4.45, 6.84, 44.51], [2.1, 7.94, 43.88], [1.47, 9.4, 43.64], [3.29, 6.98, 43.37], [2.66, 0.74, 43.07], [0.24, 9.36, 42.58], [3.97, 7.52, 42.02], [5.15, 8.44, 41.41], [0.83, 7.52, 40.84], [4.51, 9.36, 40.26], [2.1, 0.73, 39.69], [1.46, 6.99, 39.45], [3.31, 9.38, 39.17], [2.67, 7.92, 38.94], [0.26, 6.96, 38.37], [3.95, 0.33, 37.79], [5.15, 6.04, 37.21], [0.82, 0.33, 36.63], [4.51, 6.96, 36.06], [2.1, 7.92, 35.48], [1.46, 9.38, 35.25], [3.31, 6.99, 34.97], [2.67, 0.73, 34.73], [0.26, 9.36, 34.16], [3.95, 7.52, 33.59], [5.15, 8.43, 33.01], [0.82, 7.52, 32.43], [4.51, 9.36, 31.85], [2.1, 0.73, 31.28], [1.46, 6.99, 31.05], [3.33, 9.41, 30.74], [2.66, 7.94, 30.52], [0.33, 6.9, 29.87], [4.03, 0.34, 29.39], [5.01, 6.07, 28.8], [0.73, 0.36, 27.86], [4.5, 7.04, 27.57], [2.82, 8.98, 27.02], [1.52, 0.4, 26.4], [3.09, 7.44, 26.82], [2.61, 1.61, 26.07], [0.3, 1.32, 25.45]], "largest_force_eV_per_A": 0.073}, "notes_on_the_results": {"warnings": ["LaFeO₃'s bare levels, and so the dipole, are those of its partly filled plane, and may be far from a real surface's. So may the line-up, where the crystals hardly bond.", "The joined cell has rearranged, moving an atom of O in SiO₂ by 1.6 Å, and another search could end elsewhere.", "Alone, the slab of SiO₂ has rearranged, moving an atom of O by 2.5 Å. Its bare levels are that slab's, and the work is measured against it.", "The joined cell is the search's own, and wasn't started again from the lower bare film, so it may not be the lowest. A lower one would have a higher work, and could have another line-up and dipole.", "The comparison with measurements had each search's own bare slabs and joined cell, so it doesn't test a work that is found this way."]}, "run_times": ["structure search with the learned potential PET-MAD and D3 (170 atoms): 1,104 s on 16 vCPUs (AMD EPYC).", "r²SCAN+rVV10 potentials and edges of a bulk crystal in our DFT code, 2 runs (9 to 20 atoms): 8 to 11 s each on 16 vCPUs (AMD EPYC).", "HSE06 band edges of a bulk crystal in our DFT code, 2 runs (9 to 20 atoms): 16 to 29 s each on 16 vCPUs (AMD EPYC).", "r²SCAN+rVV10 relaxation of a slab in our DFT code, 7 runs (80 to 170 atoms): 143 to 876 s each on 16 vCPUs (AMD EPYC, Intel Xeon).", "r²SCAN+rVV10 single point of a slab in our DFT code, 7 runs (80 to 170 atoms): 44 to 263 s each on 16 vCPUs (AMD EPYC, Intel Xeon).", "r²SCAN+rVV10 relaxation of the film that starts from the table's slab in our DFT code (90 atoms): 186 s on 16 vCPUs (Intel Xeon).", "r²SCAN+rVV10 single point of the film that starts from the table's slab in our DFT code (90 atoms): 31 s on 16 vCPUs (Intel Xeon).", "HSE06 band edges of LaFeO₃, at listed points and over the zone, in our DFT code (20 atoms): 39 s on 16 vCPUs (Intel Xeon).", "HSE06 band edges of SiO₂, at listed points and over the zone, in our DFT code (9 atoms): 8 s on 16 vCPUs (AMD EPYC)."]}